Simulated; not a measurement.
{"formula": "TaFe2Pt9", "space_group": "P4/mmm", "property": "altermagnetism and spin splitting", "method": {"name": "r²SCAN", "program": "dft", "known_error": "Its classing of a given order agreed with a second analysis for all 137 antiferromagnets in our tests, so it is as sure as the calculated order and structure."}, "notes": ["The values leave out spin–orbit coupling.", "The remaining notes are on the crystal's structure and ground state.", "r²SCAN can give a metal moments that are too large, or that the real one lacks, and can choose the wrong order."], "structure": {"cell": {"a": 3.919, "c": 11.722}, "sites": [["Ta", "1a", 0, 0, 0], ["Fe", "2g", 0, 0, 0.3413], ["Pt", "1c", 0.5, 0.5, 0], ["Pt", "2e", 0, 0.5, 0.5], ["Pt", "2h", 0.5, 0.5, 0.3338], ["Pt", "4i", 0, 0.5, 0.1667]], "relaxed_in": "r²SCAN", "starting_structure": "a guess, made by putting other elements into a known structure and scaling its cell"}, "values": {"is_altermagnet": false, "largest_spin_moment_within_a_sphere_μB": 3.61}, "ground_state": {"method": "r²SCAN", "program": "dft", "energy_above_hull_meV_per_atom": 0, "magnetic_order": "antiferromagnetic"}, "notes_on_the_results": {"notes": ["In the calculated order, spins are opposed in all of the Fe–Fe pairs at 3.72 Å and in half at 3.92 Å. The real crystal's pattern can be another.", "It isn't an altermagnet, since a translation takes one spin's atoms to the other's, which makes the two spins' bands the same at every k-point. None of the orders that were searched is one."]}}